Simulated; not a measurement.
{"material": "P-3m1 NiTe₂(0001) on P-1 HfZrO₄(101) [baddeleyite (-101)]", "family": "metals on semiconductors and insulators", "design": {"substrate": "HfZrO4", "film": "NiTe2", "fit": 1}, "method": "One abrupt interface between two stoichiometric slabs in vacuum, at 0 K, with the film strained to the substrate. Indices are on the axes of each space group's standard setting. Each crystal was relaxed beforehand in r²SCAN+rVV10 in VASP. The learned potential PET-MAD ranked its faces and endings, and with D3 chose the arrangement, and but for magnetic metals and some other magnets set the film's thinning and inner displacements and each slab's far face, which DFT holds as they are. r²SCAN+rVV10 in our DFT code (PAW, 480 eV, dipole correction) relaxed up to 6 Å on each side of the interface, and the same atoms of each slab alone, for up to three pairs of endings. The values are those of the pair with the highest work of separation less the cost of its two cuts, which is the potential's less what the bare slabs gain in DFT. Band edges are those of the unstrained bulk crystals in HSE06, plus any spin–orbit shift from r²SCAN in VASP, lined up by the atoms' potentials in each slab's middle, and followed to the interface along any field there.", "check_against_measurements": {"summary": "The barriers were compared with published measurements on 249 pairs, whatever face was measured and with a pair's two barriers related by its measured gap, and were 0.45 eV off for electrons and 0.53 for holes (root mean square), with the largest misses on wide gaps. Their differences between two substrates under one metal beat predicting none, though for electrons only narrowly without the gaps of over 5 eV, but those between two metals on one substrate didn't: they were 0.44 eV off against 0.38, though 70% of those measured at 0.2 eV or more had the right sign. The works were compared with those of 62 pairs, mostly from liquid drops on ceramics or glass and then raised by 28% (the median by which the solid metals' calculated surface energies exceed their liquids' measured surface tensions), and were 0.76 J/m² too high on average, most of all on nitrides, SiC and diamond, and their differences were worse than predicting none (1.04 against 0.54 J/m²). The dipole is unchecked. Where two metals' barriers were calculated to differ by 0.65 eV or more, the measured difference was typically a third of that, so a ranking of metals is the calculation's, and may not hold in real contacts. The 25 electron barriers that were calculated at 0.6 eV or less, with 1.5 eV or more for holes, were 0.5 eV too low on average. About a fifth of the library was added after this comparison: most of its magnets, ordered alloys and semimetals, every crystal of over 24 atoms, and those with Pr, Nd or a noble gas. Eleven electron barriers with those metals, seven of them Cr's, were then 0.77 eV off, or 0.43 without Cr on BN, which was 2.2 eV too low. Three more were stopped unfinished.", "properties": {"electron barrier": {"bar": "missed, with an error in a change of substrate of 0.63 eV, against a bar of 0.40 and 1.31 for predicting no change", "least_change_taken_as_resolved": "0.65 eV"}, "hole barrier": {"bar": "missed, with an error in a change of substrate of 0.80 eV, against a bar of 0.40 and 1.71 for predicting no change", "least_change_taken_as_resolved": "0.8 eV"}}, "failed": {"a barrier's change between two metals on one substrate": "an error of 0.44 eV, against a bar of 0.40 and 0.38 for predicting no change", "work of separation": "an error in a change of 1.04 J/m², against a bar of 0.45 and 0.54 for predicting no change"}}, "known_limit": "Against measurements of liquid metals on crystals with a gap, this method's works of separation did worse than predicting no change. They are those of ideal, clean faces, and can be many times the measured ones, above all on diamond, SiC and nitrides.", "warnings": ["Under this face, HfZrO₄'s ordered cell has planes with unlike shares of Hf and Zr, where a random alloy's are alike. So its bare levels and the values belong to this ordering and ending, and needn't be the alloy's.", "HfZrO₄ is a small ordered cell, which stands for a crystal whose mixed atoms are usually disordered. Its gap and band edges may differ from a random one's by a few tenths of an eV.", "Nothing tests how far the two crystals would react in time, or whether this interface could be grown. Other faces, endings or oxygen contents can give very different values."], "caution": "Some of these results are doubtful; see the notes after them.", "substrate": {"formula": "HfZrO4", "space_group": "P-1", "lattice_lengths_A": [5.118, 5.194, 5.295], "face": "(101)", "cells_in_the_ending": 1, "outer_planes_before_relaxing": "O, HfO at 0.7 Å, HfO at 1.1 Å, O₂ at 1.9 Å (the cut goes through a plane of O₂, and leaves it partly filled, with O)", "on_the_relaxed_bare_face": "each element's outermost atom lies at a depth of 0.0 Å for O, 1.0 Å for Hf and 2.6 Å for Zr", "hse06_gap_eV": 5.37, "r2scan_rvv10_gap_without_spin_orbit_coupling_eV": 4.29, "spin_orbit_coupling_included": true, "bare_ionisation_energy_eV": 7.6, "bare_electron_affinity_eV": 2.23}, "film": {"formula": "NiTe2", "space_group": "P-3m1", "lattice_lengths_A": [3.849, 3.849, 5.288], "face": "(0001)", "cells_in_the_ending": 1, "outer_planes_before_relaxing": "Te, Ni at 1.3 Å, Te at 2.6 Å", "on_the_relaxed_bare_face": "each element's outermost atom lies at a depth of 0.0 Å for Te and 1.3 Å for Ni", "note": "The lattice lengths are the unstrained crystal's, and the bare levels the strained film's.", "bare_work_function_eV": 4.71}, "fit": "8 cells of NiTe₂(0001) on 3 of HfZrO₄(101), with [1-100] along [10-1], in 105.0 Å² and 252 atoms; the film is strained by +1.2% and +1.1% in the plane and −1.6% along its normal", "values": {"electron_barrier_eV": 2.55, "hole_barrier_eV": 2.81, "work_of_separation_J_per_m2": 0.51, "shortest_distance_across_A": 2.23, "interface_dipole_eV": -0.07}, "standard_errors": {}, "definitions": {"electron_barrier_eV": "The substrate's conduction edge less the Fermi level.", "hole_barrier_eV": "The Fermi level less the substrate's valence edge.", "work_of_separation_J_per_m2": "The energy to part the interface into two relaxed slabs, with the film still strained.", "shortest_distance_across_A": "The shortest distance between an atom of the substrate and one of the film.", "interface_dipole_eV": "How far joining raises the film's levels against the substrate's, from where a common vacuum level puts them."}, "search": ["the learned potential PET-MAD, with D3's dispersion, relaxed 32 placings of 2 pairs of endings, and has a work of separation of 0.54 J/m² for this one", "HfZrO₄ ends, before relaxing and in one cell of its face, in O, HfO at 0.7 Å, HfO at 1.1 Å, O₂ at 1.9 Å (the cut goes through a plane of O₂, and leaves it partly filled, with O)", "NiTe₂ ends, before relaxing and in one cell of its face, in Te, Ni at 1.3 Å, Te at 2.6 Å", "HfZrO₄'s indices are on its ordered cell's axes, and its (101) is the (-101) face of its parent baddeleyite"], "other_endings": ["in the same DFT with HfZrO₄ ending in O, ZrO at 0.7 Å, ZrO at 1.1 Å, O₂ at 1.9 Å (the cut goes through a plane of O₂, and leaves it partly filled, with O), which ranks 0.05 J/m² behind: electron barrier 2.77 eV, hole barrier 2.60 eV, dipole −0.15 eV and work of separation 0.47 J/m², with a bare ionisation energy of 7.47 eV for HfZrO₄ and Te–O nearest across (its joined cell's furthest atom, of O, moved 0.48 Å)"], "bonding": "shortest distance across 2.23 Å (Te–O, the film's atom first); contacts within 1.17 times their covalent radii and 0.7 Å of both atoms' shortest: Te–O 1.0 per nm² at 2.23 Å, Te–Hf 4.8 per nm² at 2.98–3.58 Å", "structure": {"cell_A": [[0.001, 6.738, 0.0], [-15.581, 0.0, 0.0], [0.0, 0.0, 48.0]], "symbols": "O Zr O O Zr O O Hf O O Hf O O Zr O O Zr O O Hf O O Hf O O Zr O O Zr O O Hf O O Hf O O Zr O O Zr O O Hf O O Hf O O Zr O O Zr O O Hf O O Hf O O Zr O O Zr O O Hf O O Hf O O Zr O O Zr O O Hf O O Hf O O Zr O O Zr O O Hf O O Hf O O Zr O O Zr O O Hf O O Hf O O Zr O O Zr O O Hf O O Hf O O Zr O O Zr O O Hf O O Hf O O Zr O O Zr O O Hf O O Hf O O Zr O O Zr O O Hf O O Hf O O Zr O O Zr O O Hf O O Hf O O Zr O O Zr O O Hf O O Hf O Te Ni Te Te Ni Te Te Ni Te Te Ni Te Te Ni Te Te Ni Te Te Ni Te Te Ni Te Te Ni Te Te Ni Te Te Ni Te Te Ni Te Te Ni Te Te Ni Te Te Ni Te Te Ni Te Te Ni Te Te Ni Te Te Ni Te Te Ni Te Te Ni Te Te Ni Te Te Ni Te Te Ni Te", "substrate_atoms": 180, "positions_from_the_learned_potential_A": [[-5.54, 0.86, 6.53], [-5.31, 5.8, 7.48], [-6.37, 3.84, 7.46], [-9.09, 4.19, 7.67], [-10.24, 2.32, 7.86], [-9.37, 0.34, 8.52], [-6.83, 6.02, 8.71], [-7.58, 4.04, 9.15], [-6.47, 2.04, 9.36], [-8.98, 2.52, 9.69], [-7.94, 0.57, 9.9], [-8.6, 5.34, 10.43], [-6.02, 4.21, 10.62], [-5.36, 2.32, 11.29], [-6.4, 0.32, 11.44], [-9.06, 0.79, 11.69], [-10.12, 5.52, 11.79], [-9.47, 3.59, 12.46], [-6.88, 2.49, 12.65], [-7.53, 0.53, 13.27], [-6.5, 5.29, 13.41], [-8.99, 5.77, 13.67], [-7.96, 3.79, 13.82], [-8.61, 1.84, 14.43], [-6.02, 0.73, 14.62], [-5.37, 5.52, 15.26], [-6.43, 3.54, 15.4], [-9.08, 4.02, 15.65], [-10.13, 2.03, 15.79], [-9.48, 0.09, 16.43], [-6.9, 5.72, 16.62], [-7.55, 3.77, 17.23], [-6.51, 1.78, 17.38], [-9.0, 2.27, 17.64], [-7.97, 0.28, 17.78], [-8.62, 5.07, 18.4], [-6.03, 3.96, 18.59], [-5.39, 2.02, 19.23], [-6.44, 0.03, 19.37], [-9.09, 0.51, 19.62], [-10.14, 5.27, 19.75], [-9.5, 3.32, 20.4], [-6.91, 2.21, 20.59], [-7.56, 0.27, 21.21], [-6.52, 5.02, 21.35], [-9.02, 5.49, 21.6], [-7.98, 3.5, 21.74], [-8.66, 1.59, 22.35], [-6.1, 0.43, 22.64], [-5.38, 5.25, 23.16], [-6.44, 3.31, 23.34], [-9.05, 3.77, 23.64], [-10.14, 1.76, 23.81], [-9.37, 6.54, 24.25], [-6.65, 5.42, 24.73], [-7.64, 3.46, 25.16], [-6.54, 1.59, 25.31], [-9.0, 1.97, 25.53], [-7.93, 0.01, 25.57], [-8.41, 4.88, 26.38], [-0.35, 0.86, 6.53], [-0.12, 5.8, 7.48], [-1.18, 3.84, 7.46], [-3.9, 4.19, 7.67], [-5.04, 2.32, 7.86], [-4.18, 0.34, 8.52], [-1.63, 6.02, 8.71], [-2.38, 4.04, 9.15], [-1.28, 2.04, 9.36], [-3.78, 2.52, 9.69], [-2.75, 0.57, 9.9], [-3.41, 5.34, 10.43], [-0.83, 4.21, 10.62], [-0.17, 2.32, 11.29], [-1.21, 0.32, 11.44], [-3.87, 0.79, 11.69], [-4.93, 5.52, 11.79], [-4.28, 3.59, 12.46], [-1.69, 2.49, 12.65], [-2.34, 0.53, 13.27], [-1.3, 5.29, 13.41], [-3.8, 5.77, 13.67], [-2.76, 3.79, 13.82], [-3.41, 1.84, 14.43], [-0.83, 0.73, 14.62], [-0.18, 5.52, 15.26], [-1.23, 3.54, 15.4], [-3.88, 4.02, 15.65], [-4.94, 2.03, 15.79], [-4.29, 0.09, 16.43], [-1.7, 5.72, 16.62], [-2.35, 3.77, 17.23], [-1.32, 1.78, 17.38], [-3.81, 2.27, 17.64], [-2.78, 0.28, 17.78], [-3.43, 5.07, 18.4], [-0.84, 3.96, 18.59], [-0.19, 2.02, 19.23], [-1.25, 0.03, 19.37], [-3.9, 0.51, 19.62], [-4.95, 5.27, 19.75], [-4.3, 3.32, 20.4], [-1.72, 2.21, 20.59], [-2.37, 0.28, 21.23], [-1.32, 5.03, 21.37], [-3.82, 5.49, 21.59], [-2.79, 3.5, 21.75], [-3.48, 1.6, 22.34], [-0.91, 0.43, 22.69], [-0.21, 5.25, 23.21], [-1.25, 3.32, 23.36], [-3.87, 3.77, 23.63], [-5.0, 1.77, 23.83], [-4.14, 6.56, 24.22], [-1.47, 5.42, 24.8], [-2.5, 3.48, 25.17], [-1.36, 1.62, 25.36], [-3.83, 1.97, 25.53], [-2.8, 0.02, 25.62], [-3.36, 4.92, 26.34], [-10.73, 0.86, 6.53], [-10.5, 5.8, 7.48], [-11.56, 3.84, 7.46], [-14.28, 4.19, 7.67], [-15.43, 2.32, 7.86], [-14.57, 0.34, 8.52], [-12.02, 6.02, 8.71], [-12.77, 4.04, 9.15], [-11.67, 2.04, 9.36], [-14.17, 2.52, 9.69], [-13.13, 0.57, 9.9], [-13.79, 5.34, 10.43], [-11.22, 4.21, 10.62], [-10.56, 2.32, 11.29], [-11.6, 0.32, 11.44], [-14.26, 0.79, 11.69], [-15.31, 5.52, 11.79], [-14.66, 3.59, 12.46], [-12.08, 2.49, 12.65], [-12.73, 0.53, 13.27], [-11.69, 5.29, 13.41], [-14.18, 5.77, 13.67], [-13.15, 3.79, 13.82], [-13.8, 1.84, 14.43], [-11.21, 0.73, 14.62], [-10.57, 5.52, 15.26], [-11.62, 3.54, 15.4], [-14.27, 4.02, 15.65], [-15.32, 2.03, 15.79], [-14.68, 0.09, 16.43], [-12.09, 5.72, 16.62], [-12.74, 3.77, 17.23], [-11.71, 1.78, 17.38], [-14.2, 2.27, 17.64], [-13.16, 0.28, 17.78], [-13.81, 5.07, 18.4], [-11.23, 3.96, 18.59], [-10.58, 2.02, 19.23], [-11.63, 0.03, 19.37], [-14.28, 0.51, 19.62], [-15.34, 5.27, 19.75], [-14.69, 3.32, 20.4], [-12.1, 2.21, 20.59], [-12.77, 0.28, 21.23], [-11.72, 5.02, 21.35], [-14.22, 5.49, 21.63], [-13.19, 3.48, 21.75], [-13.86, 1.59, 22.39], [-11.28, 0.43, 22.63], [-10.58, 5.25, 23.15], [-11.61, 3.3, 23.33], [-14.26, 3.75, 23.68], [-15.41, 1.75, 23.91], [-14.57, 6.52, 24.37], [-11.93, 5.42, 24.7], [-12.81, 3.41, 25.09], [-11.73, 1.59, 25.28], [-14.16, 1.96, 25.6], [-13.08, 0.05, 25.63], [-13.4, 4.77, 26.54], [-8.21, 4.86, 41.47], [-6.26, 5.98, 40.16], [-6.26, 3.73, 38.91], [-8.21, 4.85, 36.21], [-6.26, 5.97, 34.93], [-6.26, 3.72, 33.64], [-8.19, 4.85, 30.97], [-6.23, 5.93, 29.65], [-6.22, 3.67, 28.36], [-12.1, 4.86, 41.47], [-10.15, 5.98, 40.16], [-10.15, 3.73, 38.91], [-12.1, 4.85, 36.21], [-10.15, 5.97, 34.93], [-10.15, 3.72, 33.64], [-12.07, 4.84, 31.0], [-10.16, 5.97, 29.7], [-10.17, 3.74, 28.4], [-10.15, 1.49, 41.47], [-8.2, 2.61, 40.16], [-8.21, 0.36, 38.91], [-10.15, 1.48, 36.21], [-8.21, 2.6, 34.93], [-8.21, 0.35, 33.64], [-10.15, 1.54, 31.01], [-8.2, 2.64, 29.7], [-8.2, 0.39, 28.5], [-0.42, 4.86, 41.47], [-14.05, 5.98, 40.16], [-14.05, 3.73, 38.91], [-0.42, 4.85, 36.21], [-14.05, 5.97, 34.93], [-14.05, 3.72, 33.64], [-0.4, 4.78, 31.0], [-14.06, 5.96, 29.75], [-14.1, 3.82, 28.41], [-14.05, 1.49, 41.47], [-12.1, 2.61, 40.16], [-12.1, 0.36, 38.91], [-14.05, 1.48, 36.21], [-12.1, 2.6, 34.93], [-12.1, 0.35, 33.64], [-14.04, 1.51, 31.01], [-12.12, 2.66, 29.69], [-12.16, 0.4, 28.48], [-4.31, 4.86, 41.47], [-2.36, 5.98, 40.16], [-2.36, 3.73, 38.91], [-4.31, 4.85, 36.21], [-2.36, 5.97, 34.93], [-2.36, 3.72, 33.64], [-4.32, 4.8, 30.96], [-2.34, 5.91, 29.7], [-2.26, 3.62, 28.46], [-2.36, 1.49, 41.47], [-0.41, 2.61, 40.16], [-0.42, 0.36, 38.91], [-2.36, 1.48, 36.21], [-0.42, 2.6, 34.93], [-0.42, 0.35, 33.64], [-2.44, 1.4, 31.02], [-0.46, 2.51, 29.86], [-0.42, 0.37, 28.43], [-6.26, 1.49, 41.47], [-4.31, 2.61, 40.16], [-4.31, 0.36, 38.91], [-6.26, 1.48, 36.21], [-4.31, 2.6, 34.93], [-4.31, 0.35, 33.64], [-6.25, 1.48, 30.97], [-4.3, 2.56, 29.67], [-4.23, 0.35, 28.39]], "relaxed_positions_A": [[-5.54, 0.86, 6.53], [-5.31, 5.8, 7.48], [-6.37, 3.84, 7.46], [-9.09, 4.19, 7.67], [-10.24, 2.32, 7.86], [-9.37, 0.34, 8.52], [-6.83, 6.02, 8.71], [-7.58, 4.04, 9.15], [-6.47, 2.04, 9.36], [-8.98, 2.52, 9.69], [-7.94, 0.57, 9.9], [-8.6, 5.34, 10.43], [-6.02, 4.21, 10.62], [-5.36, 2.32, 11.29], [-6.4, 0.32, 11.44], [-9.06, 0.79, 11.69], [-10.12, 5.52, 11.79], [-9.47, 3.59, 12.46], [-6.88, 2.49, 12.65], [-7.53, 0.53, 13.27], [-6.5, 5.29, 13.41], [-8.99, 5.77, 13.67], [-7.96, 3.79, 13.82], [-8.61, 1.84, 14.43], [-6.02, 0.73, 14.62], [-5.37, 5.52, 15.26], [-6.43, 3.54, 15.4], [-9.08, 4.02, 15.65], [-10.13, 2.03, 15.79], [-9.48, 0.09, 16.43], [-6.9, 5.72, 16.62], [-7.55, 3.77, 17.23], [-6.51, 1.78, 17.38], [-9.0, 2.27, 17.64], [-7.97, 0.28, 17.78], [-8.62, 5.07, 18.4], [-6.03, 3.96, 18.59], [-5.39, 2.02, 19.23], [-6.44, 0.03, 19.37], [-9.09, 0.51, 19.62], [-10.14, 5.27, 19.75], [-9.5, 3.32, 20.4], [-6.91, 2.21, 20.59], [-7.56, 0.27, 21.22], [-6.52, 5.02, 21.34], [-9.01, 5.49, 21.6], [-7.98, 3.5, 21.75], [-8.66, 1.58, 22.35], [-6.09, 0.44, 22.62], [-5.39, 5.24, 23.16], [-6.44, 3.3, 23.32], [-9.06, 3.76, 23.63], [-10.15, 1.75, 23.81], [-9.4, 6.52, 24.27], [-6.69, 5.43, 24.69], [-7.66, 3.46, 25.15], [-6.55, 1.58, 25.31], [-9.0, 1.96, 25.52], [-7.94, 0.01, 25.58], [-8.37, 4.87, 26.4], [-0.35, 0.86, 6.53], [-0.12, 5.8, 7.48], [-1.18, 3.84, 7.46], [-3.9, 4.19, 7.67], [-5.04, 2.32, 7.86], [-4.18, 0.34, 8.52], [-1.63, 6.02, 8.71], [-2.38, 4.04, 9.15], [-1.28, 2.04, 9.36], [-3.78, 2.52, 9.69], [-2.75, 0.57, 9.9], [-3.41, 5.34, 10.43], [-0.83, 4.21, 10.62], [-0.17, 2.32, 11.29], [-1.21, 0.32, 11.44], [-3.87, 0.79, 11.69], [-4.93, 5.52, 11.79], [-4.28, 3.59, 12.46], [-1.69, 2.49, 12.65], [-2.34, 0.53, 13.27], [-1.3, 5.29, 13.41], [-3.8, 5.77, 13.67], [-2.76, 3.79, 13.82], [-3.41, 1.84, 14.43], [-0.83, 0.73, 14.62], [-0.18, 5.52, 15.26], [-1.23, 3.54, 15.4], [-3.88, 4.02, 15.65], [-4.94, 2.03, 15.79], [-4.29, 0.09, 16.43], [-1.7, 5.72, 16.62], [-2.35, 3.77, 17.23], [-1.32, 1.78, 17.38], [-3.81, 2.27, 17.64], [-2.78, 0.28, 17.78], [-3.43, 5.07, 18.4], [-0.84, 3.96, 18.59], [-0.19, 2.02, 19.23], [-1.25, 0.03, 19.37], [-3.9, 0.51, 19.62], [-4.95, 5.27, 19.75], [-4.3, 3.32, 20.4], [-1.72, 2.21, 20.59], [-2.37, 0.28, 21.24], [-1.32, 5.03, 21.36], [-3.82, 5.49, 21.59], [-2.79, 3.5, 21.75], [-3.47, 1.6, 22.35], [-0.9, 0.44, 22.67], [-0.2, 5.24, 23.2], [-1.25, 3.31, 23.35], [-3.88, 3.76, 23.63], [-5.0, 1.76, 23.84], [-4.16, 6.54, 24.23], [-1.51, 5.43, 24.75], [-2.51, 3.49, 25.16], [-1.36, 1.63, 25.35], [-3.82, 1.97, 25.53], [-2.81, 0.03, 25.62], [-3.33, 4.92, 26.34], [-10.73, 0.86, 6.53], [-10.5, 5.8, 7.48], [-11.56, 3.84, 7.46], [-14.28, 4.19, 7.67], [-15.43, 2.32, 7.86], [-14.57, 0.34, 8.52], [-12.02, 6.02, 8.71], [-12.77, 4.04, 9.15], [-11.67, 2.04, 9.36], [-14.17, 2.52, 9.69], [-13.13, 0.57, 9.9], [-13.79, 5.34, 10.43], [-11.22, 4.21, 10.62], [-10.56, 2.32, 11.29], [-11.6, 0.32, 11.44], [-14.26, 0.79, 11.69], [-15.31, 5.52, 11.79], [-14.66, 3.59, 12.46], [-12.08, 2.49, 12.65], [-12.73, 0.53, 13.27], [-11.69, 5.29, 13.41], [-14.18, 5.77, 13.67], [-13.15, 3.79, 13.82], [-13.8, 1.84, 14.43], [-11.21, 0.73, 14.62], [-10.57, 5.52, 15.26], [-11.62, 3.54, 15.4], [-14.27, 4.02, 15.65], [-15.32, 2.03, 15.79], [-14.68, 0.09, 16.43], [-12.09, 5.72, 16.62], [-12.74, 3.77, 17.23], [-11.71, 1.78, 17.38], [-14.2, 2.27, 17.64], [-13.16, 0.28, 17.78], [-13.81, 5.07, 18.4], [-11.23, 3.96, 18.59], [-10.58, 2.02, 19.23], [-11.63, 0.03, 19.37], [-14.28, 0.51, 19.62], [-15.34, 5.27, 19.75], [-14.69, 3.32, 20.4], [-12.1, 2.21, 20.59], [-12.77, 0.27, 21.24], [-11.72, 5.01, 21.34], [-14.21, 5.49, 21.63], [-13.19, 3.48, 21.75], [-13.85, 1.58, 22.39], [-11.27, 0.43, 22.6], [-10.58, 5.24, 23.15], [-11.61, 3.29, 23.32], [-14.27, 3.74, 23.67], [-15.42, 1.74, 23.91], [-14.59, 6.5, 24.38], [-11.97, 5.42, 24.65], [-12.82, 3.4, 25.09], [-11.74, 1.57, 25.26], [-14.16, 1.95, 25.6], [-13.09, 0.04, 25.63], [-13.37, 4.74, 26.55], [-8.18, 4.9, 41.51], [-6.24, 6.02, 40.2], [-6.24, 3.77, 38.95], [-8.18, 4.89, 36.25], [-6.24, 6.01, 34.96], [-6.24, 3.76, 33.68], [-8.17, 4.85, 31.03], [-6.21, 5.95, 29.71], [-6.2, 3.69, 28.42], [-12.08, 4.9, 41.51], [-10.13, 6.02, 40.2], [-10.13, 3.77, 38.95], [-12.08, 4.89, 36.25], [-10.13, 6.01, 34.96], [-10.13, 3.76, 33.68], [-12.05, 4.86, 31.04], [-10.12, 5.98, 29.74], [-10.14, 3.75, 28.44], [-10.13, 1.53, 41.51], [-8.18, 2.65, 40.2], [-8.19, 0.4, 38.95], [-10.13, 1.52, 36.25], [-8.18, 2.64, 34.96], [-8.18, 0.39, 33.68], [-10.13, 1.52, 31.07], [-8.17, 2.64, 29.75], [-8.17, 0.4, 28.53], [-0.39, 4.9, 41.51], [-14.03, 6.02, 40.2], [-14.03, 3.77, 38.95], [-0.39, 4.89, 36.25], [-14.03, 6.01, 34.96], [-14.03, 3.76, 33.68], [-0.38, 4.8, 31.03], [-14.02, 5.99, 29.79], [-14.04, 3.84, 28.48], [-14.03, 1.53, 41.51], [-12.08, 2.65, 40.2], [-12.08, 0.4, 38.95], [-14.03, 1.52, 36.25], [-12.08, 2.64, 34.96], [-12.08, 0.39, 33.68], [-14.03, 1.52, 31.05], [-12.08, 2.66, 29.74], [-12.12, 0.41, 28.49], [-4.29, 4.9, 41.51], [-2.34, 6.02, 40.2], [-2.34, 3.77, 38.95], [-4.29, 4.89, 36.25], [-2.34, 6.01, 34.96], [-2.34, 3.76, 33.68], [-4.3, 4.81, 31.03], [-2.33, 5.93, 29.77], [-2.28, 3.64, 28.53], [-2.34, 1.53, 41.51], [-0.39, 2.65, 40.2], [-0.39, 0.4, 38.95], [-2.34, 1.52, 36.25], [-0.39, 2.64, 34.96], [-0.39, 0.39, 33.68], [-2.4, 1.41, 31.1], [-0.43, 2.54, 29.86], [-0.41, 0.35, 28.46], [-6.24, 1.53, 41.51], [-4.29, 2.65, 40.2], [-4.29, 0.4, 38.95], [-6.24, 1.52, 36.25], [-4.29, 2.64, 34.96], [-4.29, 0.39, 33.68], [-6.24, 1.48, 31.05], [-4.29, 2.57, 29.76], [-4.22, 0.37, 28.45]], "largest_force_eV_per_A": 0.079}, "notes_on_the_results": {"warnings": ["HfZrO₄'s bare levels, and so the dipole, are those of its partly filled plane, and may be far from a real surface's. So may the line-up, where the crystals hardly bond."]}, "run_times": ["structure search with the learned potential PET-MAD and D3 (252 atoms): 545 s on 16 vCPUs (AMD EPYC).", "r²SCAN+rVV10 potentials and edges of a bulk crystal in our DFT code (12 atoms): 6 s on 16 vCPUs (AMD EPYC).", "HSE06 band edges of a bulk crystal in our DFT code (12 atoms): 9 s on 16 vCPUs (AMD EPYC).", "r²SCAN+rVV10 relaxation of a slab in our DFT code, 5 runs (72 to 252 atoms): 190 to 3,525 s each on 16 vCPUs (AMD EPYC, Intel Xeon).", "r²SCAN+rVV10 single point of a slab in our DFT code, 2 runs (252 atoms): 487 to 525 s each on 60 vCPUs (Intel Xeon).", "r²SCAN+rVV10 single point of a slab in our DFT code, 3 runs (72 to 180 atoms): 143 to 349 s each on 16 vCPUs (AMD EPYC, Intel Xeon)."]}